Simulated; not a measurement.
{"formula": "TlLuBeF6", "space_group": "P2_1/m", "property": "orbital make-up of the electronic states", "method": {"name": "r²SCAN, with Löwdin's projections of the states", "program": "our DFT code", "known_error": "In our tests on 61 crystals, our DFT code and VASP agreed within 0.05 eV on a centre and 1 point on a share nine times in ten, but another choice of orbitals often changes a share by 10 to 60% of itself, and typically moves a centre by 0.1 eV, or by 0.3 for an early metal's d and 0.7 for a metal's p."}, "notes": ["Our DFT code projects the states on free atoms' orbitals, made orthogonal by Löwdin's method, and our own script averages over energy, so counts and shares are approximate.", "A shell's centre is the mean energy of the middle 80% of its filled states, over all its element's atoms, and its marks are the means around their 10% and 90% points. Its count includes its share of the bonds, so a formally empty shell has one too.", "What a shell has below the lowest energy that is counted, as in the 2s bands of N, O and F, is left out, so its count can be short.", "Energies are from the valence-band top, and states are counted down to −12 eV, or −17 for Tl 6s. A shell may have gaps between its marks, so its centre is a mean and needn't be a level. Weight in a distant band can pull a mark far out, and the centre too.", "The shares of the highest filled and the lowest empty state are means over any states that are degenerate with them. Those within 0.3 eV can differ, since a flatter band nearby can outweigh that state.", "The rest of the states lies in shells that aren't named, such as most elements' outer s, or in no orbital, as between the atoms. Most metals' empty p shells aren't projected on, so their neighbours' counts and shares take in part of that weight.", "The d shell of Lu is wide enough to take in part of the neighbours' states, so its weight in the filled states can be too high.", "r²SCAN puts Lu's filled 4f levels too high, so their centre is too shallow, and their share of the highest filled states can be too high.", "These states are calculated without spin–orbit coupling, which would split Lu 4f and Tl 6p.", "The remaining notes are on the crystal's structure and ground state.", "Without spin–orbit coupling, the gap in r²SCAN of a halide of Tl or Pb is typically about 10% too narrow.", "With spin–orbit coupling a gap in r²SCAN is usually too narrow, so it needn't be nearer the real one than the gap without."], "structure": {"cell": {"a": 6.428, "b": 5.76, "c": 7.152, "beta": 114.15}, "sites": [["Tl", "2e", 0.0812, 0.25, 0.206], ["Lu", "2e", 0.3929, 0.25, 0.8191], ["Be", "2e", 0.7691, 0.25, 0.5366], ["F", "2e", 0.0041, 0.25, 0.7255], ["F", "2e", 0.5809, 0.25, 0.6163], ["F", "4f", 0.2476, 0.5335, 0.5977], ["F", "4f", 0.3227, 0.5015, 0.0256]], "relaxed_in": "r²SCAN", "starting_structure": "a guess, made by putting other elements into another crystal's structure, and relaxing or resizing it with learned potentials"}, "values": {"filled_shells": {"Tl 6s": {"electrons_per_atom": 1.8, "centre_eV": -1.33, "lower_mark_eV": -4.3, "upper_mark_eV": -0.1}, "Tl 6p": {"electrons_per_atom": 0.3, "centre_eV": -3.06, "lower_mark_eV": -4.3, "upper_mark_eV": -1.4}, "Lu 5d": {"electrons_per_atom": 1.0, "centre_eV": -3.77, "lower_mark_eV": -4.9, "upper_mark_eV": -2.3}, "Lu 4f": {"electrons_per_atom": 14.0, "centre_eV": -1.18, "lower_mark_eV": -1.8, "upper_mark_eV": -1.0}, "F 2p": {"electrons_per_atom": 5.6, "centre_eV": -2.91, "lower_mark_eV": -4.7, "upper_mark_eV": -1.5}}, "shares_within_0.3_eV_of_the_valence_band_top_percent": {"Tl 6s": 55, "F 2p": 38, "Lu 4f": 4, "Tl 6p": 1, "Lu 5d": 1, "the rest": 2}, "shares_within_0.3_eV_of_the_conduction_band_bottom_percent": {"Tl 6p": 75, "F 2p": 5, "Lu 5d": 5, "the rest": 15}, "shares_of_the_highest_filled_state_percent": {"Tl 6s": 52, "F 2p": 43, "Lu 4f": 3, "Lu 5d": 1, "the rest": 1}, "shares_of_the_lowest_empty_state_percent": {"Tl 6p": 77, "Lu 5d": 5, "F 2p": 5, "the rest": 14}}, "ground_state": {"method": "r²SCAN", "program": "our DFT code", "energy_above_hull_meV_per_atom": 0, "magnetic_order": "none"}, "run_times": {"this_property": ["Our DFT code, r²SCAN single point with density of states (18 atoms, 100 k-points, 900-point k-mesh for the density of states): 70 s on 16 vCPUs (Intel Xeon)."]}}